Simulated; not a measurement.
{"series": "Selective deposition: each precursor on a layer of BuNH₂ [butylamine] on amorphous Al₂O₃ with 7.2 OH per nm²", "what_changes": "the precursor", "about": "These values are gathered from the members' own records, and the series may have further members that aren't given here. A pair of members is compared in the methods that have both. The methods disagree on it if two put it in opposite orders, each by more than any stated margin, and it's otherwise too close to tell if one is within that margin. Signs are counted likewise. A percentage is null where the mean size is within the margin. Agreement between methods doesn't show that they're right.", "quantities": [{"quantity": "the whole precursor's adsorption energy on the full layer, in eV", "methods_and_checks": ["Plane-wave PAW DFT on slabs in the DFT code. Learned potentials proposed the structures, r²SCAN+rVV10 converged them, and any other method is a single point on those. Energies have no zero-point terms. Each member has the fastest of its searched reactions, by transition-state theory at 250 °C and 10 Pa, so the sort can change along the series. A product can fall back until its by-product leaves, or until a further step uses it up, which is assumed to take a second. An H atom that splits off an arriving molecule on a metal is assumed not to return. The layer is one packing in a small periodic cell, on an ideal slab, and a missing molecule repeats in every cell. A real layer has a range of gaps, and boundaries and dirt, and can spread aside to make room. A co-reactant can also change it, as by hydrolysing a silane's remaining ligands. So these numbers don't say whether a real film grows. No barrier in a layer has been checked against a measurement. Forty cases on layers were searched again, from another seed and with twice the effort. In r²SCAN+rVV10, 76 bound states moved by 0.06 eV on average (5% of the binding), and three were lower by 0.2 to 0.9 eV. 126 reactions' tops moved by 0.15 eV (13% of their mean distance from the gas's level): 12 were lower by 0.2 to 1.3 eV, and 14 higher by 0.2 to 1.0. So the fastest rate at 250 °C moved over a hundredfold on 17 of 75 faces. Both searches share their potentials and their rules for sites, and can miss the same path. These are calculated steps on ideal slabs, and no forecast of whether or where a film grows, even where the methods agree. A rule that we built on such steps called 22 of 50 published cases of selective deposition rightly (44%), where always saying “no selectivity” gets 25."], "members": [{"member": "Mo(CO)₆ [hexacarbonylmolybdenum]", "r²SCAN+rVV10": -0.55, "rev-vdW-DF2": -0.3, "optB88-vdW": -0.66, "HSE06-D3(BJ)": -0.49, "ωB97M-V": -0.63}, {"member": "MoO₂Cl₂ [dichlorodioxomolybdenum]", "r²SCAN+rVV10": -0.97, "rev-vdW-DF2": -0.77, "optB88-vdW": -0.98, "HSE06-D3(BJ)": -1.12, "ωB97M-V": -1.02}], "agreement": {"margin": 0.1, "all methods": {"on_each_member's_sign": {"agree": 2, "disagree": 0}, "on_each_pair's_order": {"agree": 1, "disagree": 0}}, "rev-vdW-DF2 against r²SCAN+rVV10": {"on_each_member's_sign": {"agree": 2, "disagree": 0}, "on_each_pair's_order": {"agree": 1, "disagree": 0}, "mean_difference": 0.225, "mean_absolute_difference_as_percent_of_the_mean_size": 29.6, "mean_absolute_difference_in_changes_between_members_as_percent_of_their_mean_size": 11.9}, "optB88-vdW against r²SCAN+rVV10": {"on_each_member's_sign": {"agree": 2, "disagree": 0}, "on_each_pair's_order": {"agree": 1, "disagree": 0}, "mean_difference": -0.06, "mean_absolute_difference_as_percent_of_the_mean_size": 7.9, "mean_absolute_difference_in_changes_between_members_as_percent_of_their_mean_size": 23.8}, "HSE06-D3(BJ) against r²SCAN+rVV10": {"on_each_member's_sign": {"agree": 2, "disagree": 0}, "on_each_pair's_order": {"agree": 1, "disagree": 0}, "mean_difference": -0.045, "mean_absolute_difference_as_percent_of_the_mean_size": 13.8, "mean_absolute_difference_in_changes_between_members_as_percent_of_their_mean_size": 50.0}, "ωB97M-V against r²SCAN+rVV10": {"on_each_member's_sign": {"agree": 2, "disagree": 0}, "on_each_pair's_order": {"agree": 1, "disagree": 0}, "mean_difference": -0.065, "mean_absolute_difference_as_percent_of_the_mean_size": 8.6, "mean_absolute_difference_in_changes_between_members_as_percent_of_their_mean_size": 7.1}}}, {"quantity": "the energy of the fastest reaction's top on the full layer, from the reactants, in eV", "methods_and_checks": ["Plane-wave PAW DFT on slabs in the DFT code. Learned potentials proposed the structures, r²SCAN+rVV10 converged them, and any other method is a single point on those. Energies have no zero-point terms. Each member has the fastest of its searched reactions, by transition-state theory at 250 °C and 10 Pa, so the sort can change along the series. A product can fall back until its by-product leaves, or until a further step uses it up, which is assumed to take a second. An H atom that splits off an arriving molecule on a metal is assumed not to return. The layer is one packing in a small periodic cell, on an ideal slab, and a missing molecule repeats in every cell. A real layer has a range of gaps, and boundaries and dirt, and can spread aside to make room. A co-reactant can also change it, as by hydrolysing a silane's remaining ligands. So these numbers don't say whether a real film grows. No barrier in a layer has been checked against a measurement. Forty cases on layers were searched again, from another seed and with twice the effort. In r²SCAN+rVV10, 76 bound states moved by 0.06 eV on average (5% of the binding), and three were lower by 0.2 to 0.9 eV. 126 reactions' tops moved by 0.15 eV (13% of their mean distance from the gas's level): 12 were lower by 0.2 to 1.3 eV, and 14 higher by 0.2 to 1.0. So the fastest rate at 250 °C moved over a hundredfold on 17 of 75 faces. Both searches share their potentials and their rules for sites, and can miss the same path. These are calculated steps on ideal slabs, and no forecast of whether or where a film grows, even where the methods agree. A rule that we built on such steps called 22 of 50 published cases of selective deposition rightly (44%), where always saying “no selectivity” gets 25."], "members": [{"member": "Mo(CO)₆ [hexacarbonylmolybdenum]", "note": "Mo(CO)₆ → Mo(CO)₅* + CO. Somewhere on its path other bonds changed too, or an inhibitor was pushed up.", "r²SCAN+rVV10": 0.79, "rev-vdW-DF2": 1.03, "optB88-vdW": 0.61, "HSE06-D3(BJ)": 0.84, "ωB97M-V": 0.72}, {"member": "MoO₂Cl₂ [dichlorodioxomolybdenum]", "note": "O–H* + MoO₂Cl₂ → O–MoO₂Cl* + HCl.", "r²SCAN+rVV10": -0.3, "rev-vdW-DF2": -0.11, "optB88-vdW": -0.29, "HSE06-D3(BJ)": -0.48, "ωB97M-V": -0.17}], "agreement": {"margin": 0.1, "all methods": {"on_each_member's_sign": {"agree": 2, "disagree": 0}, "on_each_pair's_order": {"agree": 1, "disagree": 0}}, "rev-vdW-DF2 against r²SCAN+rVV10": {"on_each_member's_sign": {"agree": 2, "disagree": 0}, "on_each_pair's_order": {"agree": 1, "disagree": 0}, "mean_difference": 0.215, "mean_absolute_difference_as_percent_of_the_mean_size": 39.4, "mean_absolute_difference_in_changes_between_members_as_percent_of_their_mean_size": 4.6}, "optB88-vdW against r²SCAN+rVV10": {"on_each_member's_sign": {"agree": 2, "disagree": 0}, "on_each_pair's_order": {"agree": 1, "disagree": 0}, "mean_difference": -0.085, "mean_absolute_difference_as_percent_of_the_mean_size": 17.4, "mean_absolute_difference_in_changes_between_members_as_percent_of_their_mean_size": 17.4}, "HSE06-D3(BJ) against r²SCAN+rVV10": {"on_each_member's_sign": {"agree": 2, "disagree": 0}, "on_each_pair's_order": {"agree": 1, "disagree": 0}, "mean_difference": -0.065, "mean_absolute_difference_as_percent_of_the_mean_size": 21.1, "mean_absolute_difference_in_changes_between_members_as_percent_of_their_mean_size": 21.1}, "ωB97M-V against r²SCAN+rVV10": {"on_each_member's_sign": {"agree": 2, "disagree": 0}, "on_each_pair's_order": {"agree": 1, "disagree": 0}, "mean_difference": 0.03, "mean_absolute_difference_as_percent_of_the_mean_size": 18.3, "mean_absolute_difference_in_changes_between_members_as_percent_of_their_mean_size": 18.3}}}, {"quantity": "the whole precursor's adsorption energy on the layer with one molecule missing, in eV", "methods_and_checks": ["Plane-wave PAW DFT on slabs in the DFT code. Learned potentials proposed the structures, r²SCAN+rVV10 converged them, and any other method is a single point on those. Energies have no zero-point terms. Each member has the fastest of its searched reactions, by transition-state theory at 250 °C and 10 Pa, so the sort can change along the series. A product can fall back until its by-product leaves, or until a further step uses it up, which is assumed to take a second. An H atom that splits off an arriving molecule on a metal is assumed not to return. The layer is one packing in a small periodic cell, on an ideal slab, and a missing molecule repeats in every cell. A real layer has a range of gaps, and boundaries and dirt, and can spread aside to make room. A co-reactant can also change it, as by hydrolysing a silane's remaining ligands. So these numbers don't say whether a real film grows. No barrier in a layer has been checked against a measurement. Forty cases on layers were searched again, from another seed and with twice the effort. In r²SCAN+rVV10, 76 bound states moved by 0.06 eV on average (5% of the binding), and three were lower by 0.2 to 0.9 eV. 126 reactions' tops moved by 0.15 eV (13% of their mean distance from the gas's level): 12 were lower by 0.2 to 1.3 eV, and 14 higher by 0.2 to 1.0. So the fastest rate at 250 °C moved over a hundredfold on 17 of 75 faces. Both searches share their potentials and their rules for sites, and can miss the same path. These are calculated steps on ideal slabs, and no forecast of whether or where a film grows, even where the methods agree. A rule that we built on such steps called 22 of 50 published cases of selective deposition rightly (44%), where always saying “no selectivity” gets 25."], "members": [{"member": "Mo(CO)₆ [hexacarbonylmolybdenum]", "r²SCAN+rVV10": -0.67, "rev-vdW-DF2": -0.53, "optB88-vdW": -0.86, "HSE06-D3(BJ)": -0.7, "ωB97M-V": -0.74}, {"member": "MoO₂Cl₂ [dichlorodioxomolybdenum]", "r²SCAN+rVV10": -1.35, "rev-vdW-DF2": -1.06, "optB88-vdW": -1.24, "HSE06-D3(BJ)": -1.33, "ωB97M-V": -1.31}], "agreement": {"margin": 0.1, "all methods": {"on_each_member's_sign": {"agree": 2, "disagree": 0}, "on_each_pair's_order": {"agree": 1, "disagree": 0}}, "rev-vdW-DF2 against r²SCAN+rVV10": {"on_each_member's_sign": {"agree": 2, "disagree": 0}, "on_each_pair's_order": {"agree": 1, "disagree": 0}, "mean_difference": 0.215, "mean_absolute_difference_as_percent_of_the_mean_size": 21.3, "mean_absolute_difference_in_changes_between_members_as_percent_of_their_mean_size": 22.1}, "optB88-vdW against r²SCAN+rVV10": {"on_each_member's_sign": {"agree": 2, "disagree": 0}, "on_each_pair's_order": {"agree": 1, "disagree": 0}, "mean_difference": -0.04, "mean_absolute_difference_as_percent_of_the_mean_size": 14.9, "mean_absolute_difference_in_changes_between_members_as_percent_of_their_mean_size": 44.1}, "HSE06-D3(BJ) against r²SCAN+rVV10": {"on_each_member's_sign": {"agree": 2, "disagree": 0}, "on_each_pair's_order": {"agree": 1, "disagree": 0}, "mean_difference": -0.005, "mean_absolute_difference_as_percent_of_the_mean_size": 2.5, "mean_absolute_difference_in_changes_between_members_as_percent_of_their_mean_size": 7.4}, "ωB97M-V against r²SCAN+rVV10": {"on_each_member's_sign": {"agree": 2, "disagree": 0}, "on_each_pair's_order": {"agree": 1, "disagree": 0}, "mean_difference": -0.015, "mean_absolute_difference_as_percent_of_the_mean_size": 5.4, "mean_absolute_difference_in_changes_between_members_as_percent_of_their_mean_size": 16.2}}}, {"quantity": "the energy of the fastest reaction's top on the layer with one molecule missing, from the reactants, in eV", "methods_and_checks": ["Plane-wave PAW DFT on slabs in the DFT code. Learned potentials proposed the structures, r²SCAN+rVV10 converged them, and any other method is a single point on those. Energies have no zero-point terms. Each member has the fastest of its searched reactions, by transition-state theory at 250 °C and 10 Pa, so the sort can change along the series. A product can fall back until its by-product leaves, or until a further step uses it up, which is assumed to take a second. An H atom that splits off an arriving molecule on a metal is assumed not to return. The layer is one packing in a small periodic cell, on an ideal slab, and a missing molecule repeats in every cell. A real layer has a range of gaps, and boundaries and dirt, and can spread aside to make room. A co-reactant can also change it, as by hydrolysing a silane's remaining ligands. So these numbers don't say whether a real film grows. No barrier in a layer has been checked against a measurement. Forty cases on layers were searched again, from another seed and with twice the effort. In r²SCAN+rVV10, 76 bound states moved by 0.06 eV on average (5% of the binding), and three were lower by 0.2 to 0.9 eV. 126 reactions' tops moved by 0.15 eV (13% of their mean distance from the gas's level): 12 were lower by 0.2 to 1.3 eV, and 14 higher by 0.2 to 1.0. So the fastest rate at 250 °C moved over a hundredfold on 17 of 75 faces. Both searches share their potentials and their rules for sites, and can miss the same path. These are calculated steps on ideal slabs, and no forecast of whether or where a film grows, even where the methods agree. A rule that we built on such steps called 22 of 50 published cases of selective deposition rightly (44%), where always saying “no selectivity” gets 25."], "members": [{"member": "Mo(CO)₆ [hexacarbonylmolybdenum]", "note": "Mo(CO)₆ → Mo(CO)₅* + CO.", "r²SCAN+rVV10": 0.43, "rev-vdW-DF2": 0.61, "optB88-vdW": 0.26, "HSE06-D3(BJ)": 0.42, "ωB97M-V": 0.36}, {"member": "MoO₂Cl₂ [dichlorodioxomolybdenum]", "note": "O–H* + MoO₂Cl₂ → O–MoO₂Cl* + HCl.", "r²SCAN+rVV10": -0.57, "rev-vdW-DF2": -0.37, "optB88-vdW": -0.55, "HSE06-D3(BJ)": -0.7, "ωB97M-V": -0.46}], "agreement": {"margin": 0.1, "all methods": {"on_each_member's_sign": {"agree": 2, "disagree": 0}, "on_each_pair's_order": {"agree": 1, "disagree": 0}}, "rev-vdW-DF2 against r²SCAN+rVV10": {"on_each_member's_sign": {"agree": 2, "disagree": 0}, "on_each_pair's_order": {"agree": 1, "disagree": 0}, "mean_difference": 0.19, "mean_absolute_difference_as_percent_of_the_mean_size": 38.0, "mean_absolute_difference_in_changes_between_members_as_percent_of_their_mean_size": 2.0}, "optB88-vdW against r²SCAN+rVV10": {"on_each_member's_sign": {"agree": 2, "disagree": 0}, "on_each_pair's_order": {"agree": 1, "disagree": 0}, "mean_difference": -0.075, "mean_absolute_difference_as_percent_of_the_mean_size": 19.0, "mean_absolute_difference_in_changes_between_members_as_percent_of_their_mean_size": 19.0}, "HSE06-D3(BJ) against r²SCAN+rVV10": {"on_each_member's_sign": {"agree": 2, "disagree": 0}, "on_each_pair's_order": {"agree": 1, "disagree": 0}, "mean_difference": -0.07, "mean_absolute_difference_as_percent_of_the_mean_size": 14.0, "mean_absolute_difference_in_changes_between_members_as_percent_of_their_mean_size": 12.0}, "ωB97M-V against r²SCAN+rVV10": {"on_each_member's_sign": {"agree": 2, "disagree": 0}, "on_each_pair's_order": {"agree": 1, "disagree": 0}, "mean_difference": 0.02, "mean_absolute_difference_as_percent_of_the_mean_size": 18.0, "mean_absolute_difference_in_changes_between_members_as_percent_of_their_mean_size": 18.0}}}]}